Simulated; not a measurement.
{"material": "Pm-3m TlBr(110) on P4₁2₁2 SiO₂(100)", "family": "junctions of semiconductors and insulators", "design": {"substrate": "SiO2 P4_12_12", "film": "TlBr", "fit": 1}, "method": "One abrupt interface between two stoichiometric slabs in vacuum, at 0 K, with the film strained to the substrate. Indices are on the axes of each space group's standard setting. Each crystal was relaxed beforehand in r²SCAN+rVV10 in VASP. The learned potential PET-MAD ranked its faces and endings, and with D3 chose the arrangement, and but for magnetic metals and some other magnets set the film's thinning and inner displacements and each slab's far face, which DFT holds as they are. r²SCAN+rVV10 in our DFT code (PAW, 480 eV, dipole correction) relaxed up to 6 Å on each side of the interface, and the same atoms of each slab alone, for up to three pairs of endings. The values are those of the pair with the highest work of separation less the cost of its two cuts, which is the potential's less what the bare slabs gain in DFT. Band edges are those of the unstrained bulk crystals in HSE06, plus any spin–orbit shift, lined up by the atoms' potentials in each slab's middle, and followed to the interface along any field there. The spin–orbit shifts of TlBr are HSE06's own, on that build. They're how far the whole zone's edges move, against the mean potential, when the coupling is turned on.", "check_against_measurements": {"summary": "The valence offsets were compared with published measurements on 103 pairs, whatever face was measured, and the conduction offsets on 40, many of them derived from measured gaps. They were 0.91 and 0.93 eV off (root mean square). Half of the valence offsets were within 0.38 eV, but 19 missed by over 1 eV, and the worst by 3.9 eV. Sorted afterwards, those with a face that is said to be made neutral by a partly filled plane, or with a warning of a field, did no better than predicting no change, and those with a gap of over 6 eV were about 1.2 eV off. The work and the dipole are unchecked. About a fifth of the library was added after this comparison: most of its magnets, ordered alloys and semimetals, every crystal of over 24 atoms, and those with Pr, Nd or a noble gas.", "properties": {"valence offset": {"bar": "missed, with a mean error in a change of 0.92 eV, against a bar of 0.35 and 1.76 for predicting no change", "least_change_taken_as_resolved": "0.95 eV"}, "conduction offset": {"bar": "missed, with a mean error in a change of 0.70 eV, against a bar of 0.35 and 1.42 for predicting no change", "least_change_taken_as_resolved": "0.95 eV"}}}, "warnings": ["Nothing tests how far the two crystals would react in time, or whether this interface could be grown. Other faces, endings or oxygen contents can give very different values."], "caution": "Some of these results are doubtful; see the notes after them.", "substrate": {"formula": "SiO2", "space_group": "P4_12_12", "lattice_lengths_A": [4.954, 4.954, 6.855], "face": "(100)", "cells_in_the_ending": 1, "outer_planes_before_relaxing": "O, SiO at 0.5 Å, SiO at 0.8 Å, O at 1.3 Å", "on_the_relaxed_bare_face": "each element's outermost atom lies at a depth of 0.0 Å for O and 0.7 Å for Si", "hse06_gap_eV": 7.56, "r2scan_rvv10_gap_without_spin_orbit_coupling_eV": 6.27, "spin_orbit_coupling_included": false, "bare_ionisation_energy_eV": null, "bare_electron_affinity_eV": null}, "film": {"formula": "TlBr", "space_group": "Pm-3m", "lattice_lengths_A": [3.952, 3.952, 3.952], "face": "(110)", "cells_in_the_ending": 1, "outer_planes_before_relaxing": "TlBr, TlBr at 2.8 Å", "on_the_relaxed_bare_face": "each element's outermost atom lies at a depth of 0.0 Å for Br and 0.0 Å for Tl", "note": "The lattice lengths are the unstrained crystal's, and the bare levels the strained film's.", "hse06_gap_eV": 1.81, "r2scan_rvv10_gap_without_spin_orbit_coupling_eV": 2.19, "spin_orbit_coupling_included": true, "bare_ionisation_energy_eV": 5.84, "bare_electron_affinity_eV": 4.04}, "fit": "3 cells of TlBr(110) on 2 of SiO₂(100), with [1-11] along [001], in 67.9 Å² and 138 atoms; the film is strained by +2.3% and +0.1% in the plane and −0.9% along its normal", "values": {"valence_offset_eV": 2.8, "conduction_offset_eV": -2.95, "work_of_separation_J_per_m2": null, "shortest_distance_across_A": 2.25, "interface_dipole_eV": null, "alignment": "straddling (type I), with the lower conduction edge in TlBr and the higher valence edge in TlBr"}, "standard_errors": {}, "definitions": {"valence_offset_eV": "The film's valence edge less the substrate's.", "conduction_offset_eV": "The film's conduction edge less the substrate's.", "work_of_separation_J_per_m2": "The energy to part the interface into two relaxed slabs, with the film still strained.", "shortest_distance_across_A": "The shortest distance between an atom of the substrate and one of the film.", "interface_dipole_eV": "How far joining raises the film's levels against the substrate's, from where a common vacuum level puts them."}, "search": ["SiO₂ ends, before relaxing and in one cell of its face, in O, SiO at 0.5 Å, SiO at 0.8 Å, O at 1.3 Å", "TlBr ends, before relaxing and in one cell of its face, in TlBr, TlBr at 2.8 Å"], "other_endings": [], "bonding": "shortest distance across 2.25 Å (Br–Si, the film's atom first); contacts within 1.17 times their covalent radii and 0.7 Å of both atoms' shortest: Br–Si 2.9 per nm² at 2.25–2.26 Å, Tl–O 1.5 per nm² at 2.39 Å", "structure": {"cell_A": [[0.0, 6.855, 0.0], [-9.907, 0.0, 0.0], [0.0, 0.0, 51.2]], "symbols": "O Si O O Si O O Si O O Si O O Si O O Si O O Si O O Si O O Si O O Si O O Si O O Si O O Si O O Si O O Si O O Si O O Si O O Si O O Si O O Si O O Si O O Si O O Si O O Si O O Si O O Si O O Si O O Si O O Si O O Si O O Si O O Si O Tl Br Tl Br Tl Br Tl Br Tl Br Tl Br Tl Br Tl Br Tl Br Tl Br Tl Br Tl Br Tl Br Tl Br Tl Br Tl Br Tl Br Tl Br Tl Br Tl Br Tl Br", "substrate_atoms": 96, "positions_from_the_learned_potential_A": [[-3.82, 3.57, 6.73], [-0.87, 6.59, 7.53], [-4.32, 6.29, 7.21], [-1.91, 5.47, 7.29], [-3.46, 4.84, 7.49], [-1.29, 1.18, 8.0], [-3.61, 4.76, 9.15], [-1.52, 1.76, 9.52], [-3.05, 2.18, 9.72], [-0.56, 3.01, 9.81], [-3.98, 3.47, 10.03], [-1.16, 0.46, 10.43], [-3.78, 3.88, 11.58], [-0.96, 0.0, 11.97], [-4.38, 6.41, 12.18], [-1.91, 5.59, 12.31], [-3.44, 5.14, 12.52], [-1.3, 1.26, 12.92], [-3.65, 4.69, 14.06], [-1.51, 1.71, 14.45], [-3.05, 2.16, 14.66], [-0.57, 2.98, 14.79], [-3.99, 3.43, 15.0], [-1.17, 0.45, 15.4], [-3.78, 3.88, 16.53], [-0.96, 0.0, 16.93], [-4.38, 6.41, 17.14], [-1.91, 5.59, 17.27], [-3.44, 5.14, 17.48], [-1.3, 1.26, 17.87], [-3.65, 4.69, 19.01], [-1.51, 1.71, 19.41], [-3.05, 2.16, 19.62], [-0.57, 2.98, 19.74], [-3.99, 3.43, 19.95], [-1.16, 0.37, 20.22], [-3.81, 3.89, 21.5], [-0.94, 6.82, 21.76], [-4.36, 6.44, 22.1], [-1.87, 5.55, 22.14], [-3.41, 5.17, 22.39], [-1.34, 1.26, 22.59], [-3.6, 4.77, 23.97], [-1.61, 1.68, 24.13], [-3.2, 2.12, 24.16], [-0.75, 3.07, 24.29], [-4.04, 3.39, 24.66], [-1.3, 0.58, 25.21], [-8.77, 3.57, 6.73], [-5.82, 6.59, 7.53], [-9.28, 6.29, 7.21], [-6.87, 5.47, 7.29], [-8.42, 4.84, 7.49], [-6.24, 1.18, 8.0], [-8.56, 4.76, 9.15], [-6.47, 1.76, 9.52], [-8.0, 2.18, 9.72], [-5.52, 3.01, 9.81], [-8.93, 3.47, 10.03], [-6.11, 0.46, 10.43], [-8.73, 3.88, 11.58], [-5.92, 0.0, 11.97], [-9.34, 6.41, 12.18], [-6.86, 5.59, 12.31], [-8.39, 5.14, 12.52], [-6.26, 1.26, 12.92], [-8.6, 4.69, 14.06], [-6.47, 1.71, 14.45], [-8.0, 2.16, 14.66], [-5.52, 2.98, 14.79], [-8.94, 3.43, 15.0], [-6.13, 0.45, 15.4], [-8.73, 3.88, 16.53], [-5.92, 0.0, 16.93], [-9.34, 6.41, 17.14], [-6.86, 5.59, 17.27], [-8.39, 5.14, 17.48], [-6.26, 1.26, 17.87], [-8.6, 4.69, 19.01], [-6.47, 1.71, 19.41], [-8.0, 2.16, 19.62], [-5.52, 2.98, 19.74], [-8.94, 3.43, 19.95], [-6.13, 0.47, 20.38], [-8.72, 3.88, 21.5], [-5.91, 0.02, 21.91], [-9.31, 6.43, 22.01], [-6.83, 5.59, 22.25], [-8.38, 5.17, 22.4], [-6.26, 1.25, 22.89], [-8.67, 4.8, 23.97], [-6.51, 1.78, 24.4], [-8.1, 2.24, 24.44], [-5.62, 3.18, 24.53], [-9.15, 3.43, 24.68], [-6.18, 0.81, 25.59], [-6.29, 2.21, 44.47], [-9.59, 1.08, 44.47], [-7.93, 6.78, 41.75], [-7.94, 3.37, 41.75], [-9.58, 4.5, 38.9], [-9.58, 1.08, 38.9], [-7.93, 6.79, 36.13], [-1.33, 5.65, 36.13], [-9.58, 4.5, 33.36], [-9.58, 1.08, 33.36], [-8.03, 6.49, 30.56], [-1.32, 5.68, 30.39], [-9.14, 0.16, 26.42], [-9.26, 3.74, 26.91], [-9.59, 4.5, 44.47], [-2.99, 3.36, 44.47], [-1.33, 2.21, 41.75], [-1.33, 5.65, 41.75], [-2.98, 6.79, 38.9], [-2.98, 3.36, 38.9], [-1.33, 2.22, 36.13], [-4.63, 1.08, 36.13], [-2.98, 6.79, 33.36], [-2.98, 3.36, 33.36], [-1.33, 2.24, 30.56], [-4.57, 1.19, 30.61], [-3.77, 6.85, 26.36], [-3.45, 3.54, 26.84], [-2.98, 6.78, 44.47], [-6.29, 5.65, 44.47], [-4.63, 4.5, 41.75], [-4.63, 1.08, 41.75], [-6.28, 2.22, 38.9], [-6.28, 5.65, 38.9], [-4.63, 4.5, 36.13], [-7.93, 3.36, 36.13], [-6.28, 2.22, 33.36], [-6.28, 5.65, 33.36], [-4.54, 4.75, 30.54], [-8.02, 3.27, 30.73], [-6.38, 2.07, 27.99], [-6.29, 5.54, 28.13]], "relaxed_positions_A": [[-3.82, 3.57, 6.73], [-0.87, 6.59, 7.53], [-4.32, 6.29, 7.21], [-1.91, 5.47, 7.29], [-3.46, 4.84, 7.49], [-1.29, 1.18, 8.0], [-3.61, 4.76, 9.15], [-1.52, 1.76, 9.52], [-3.05, 2.18, 9.72], [-0.56, 3.01, 9.81], [-3.98, 3.47, 10.03], [-1.16, 0.46, 10.43], [-3.78, 3.88, 11.58], [-0.96, 0.0, 11.97], [-4.38, 6.41, 12.18], [-1.91, 5.59, 12.31], [-3.44, 5.14, 12.52], [-1.3, 1.26, 12.92], [-3.65, 4.69, 14.06], [-1.51, 1.71, 14.45], [-3.05, 2.16, 14.66], [-0.57, 2.98, 14.79], [-3.99, 3.43, 15.0], [-1.17, 0.45, 15.4], [-3.78, 3.88, 16.53], [-0.96, 0.0, 16.93], [-4.38, 6.41, 17.14], [-1.91, 5.59, 17.27], [-3.44, 5.14, 17.48], [-1.3, 1.26, 17.87], [-3.65, 4.69, 19.01], [-1.51, 1.71, 19.41], [-3.05, 2.16, 19.62], [-0.57, 2.98, 19.74], [-3.99, 3.43, 19.95], [-1.16, 0.37, 20.23], [-3.81, 3.89, 21.49], [-0.95, 6.81, 21.77], [-4.36, 6.45, 22.09], [-1.87, 5.54, 22.14], [-3.42, 5.17, 22.39], [-1.35, 1.25, 22.61], [-3.61, 4.76, 23.96], [-1.59, 1.68, 24.16], [-3.18, 2.12, 24.19], [-0.73, 3.08, 24.28], [-4.03, 3.38, 24.68], [-1.25, 0.59, 25.23], [-8.77, 3.57, 6.73], [-5.82, 6.59, 7.53], [-9.28, 6.29, 7.21], [-6.87, 5.47, 7.29], [-8.42, 4.84, 7.49], [-6.24, 1.18, 8.0], [-8.56, 4.76, 9.15], [-6.47, 1.76, 9.52], [-8.0, 2.18, 9.72], [-5.52, 3.01, 9.81], [-8.93, 3.47, 10.03], [-6.11, 0.46, 10.43], [-8.73, 3.88, 11.58], [-5.92, 0.0, 11.97], [-9.34, 6.41, 12.18], [-6.86, 5.59, 12.31], [-8.39, 5.14, 12.52], [-6.26, 1.26, 12.92], [-8.6, 4.69, 14.06], [-6.47, 1.71, 14.45], [-8.0, 2.16, 14.66], [-5.52, 2.98, 14.79], [-8.94, 3.43, 15.0], [-6.13, 0.45, 15.4], [-8.73, 3.88, 16.53], [-5.92, 0.0, 16.93], [-9.34, 6.41, 17.14], [-6.86, 5.59, 17.27], [-8.39, 5.14, 17.48], [-6.26, 1.26, 17.87], [-8.6, 4.69, 19.01], [-6.47, 1.71, 19.41], [-8.0, 2.16, 19.62], [-5.52, 2.98, 19.74], [-8.94, 3.43, 19.95], [-6.12, 0.46, 20.36], [-8.72, 3.88, 21.49], [-5.9, 0.03, 21.9], [-9.31, 6.42, 22.0], [-6.83, 5.6, 22.23], [-8.37, 5.17, 22.4], [-6.28, 1.27, 22.85], [-8.65, 4.8, 23.97], [-6.51, 1.77, 24.39], [-8.09, 2.25, 24.46], [-5.61, 3.15, 24.55], [-9.14, 3.44, 24.69], [-6.18, 0.73, 25.52], [-6.29, 2.18, 44.36], [-9.59, 1.05, 44.37], [-7.94, 6.76, 41.65], [-7.94, 3.34, 41.64], [-9.59, 4.47, 38.79], [-9.59, 1.05, 38.79], [-7.93, 6.76, 36.02], [-1.33, 5.62, 36.02], [-9.59, 4.47, 33.25], [-9.59, 1.05, 33.25], [-8.05, 6.48, 30.54], [-1.31, 5.66, 30.28], [-9.18, 0.23, 26.52], [-9.27, 3.8, 26.91], [-9.59, 4.47, 44.36], [-2.99, 3.33, 44.37], [-1.33, 2.19, 41.65], [-1.33, 5.62, 41.64], [-2.98, 6.76, 38.79], [-2.98, 3.33, 38.79], [-1.33, 2.19, 36.02], [-4.63, 1.05, 36.02], [-2.98, 6.76, 33.25], [-2.98, 3.33, 33.25], [-1.33, 2.22, 30.54], [-4.51, 1.23, 30.46], [-3.9, 6.87, 26.4], [-3.43, 3.57, 26.85], [-2.98, 6.75, 44.36], [-6.29, 5.62, 44.37], [-4.63, 4.47, 41.65], [-4.63, 1.05, 41.64], [-6.28, 2.19, 38.79], [-6.28, 5.62, 38.79], [-4.63, 4.47, 36.02], [-7.93, 3.33, 36.02], [-6.28, 2.19, 33.25], [-6.28, 5.62, 33.25], [-4.5, 4.75, 30.51], [-8.05, 3.19, 30.59], [-6.39, 2.12, 28.01], [-6.29, 5.55, 28.11]], "largest_force_eV_per_A": 0.035}, "notes_on_the_results": {"warnings": ["Alone, the slab of SiO₂ has states deep in its gap, as a face that isn't fully reconstructed does. Its bare levels, the dipole and the work may therefore be far from a real surface's, and so may the line-up where the crystals hardly bond.", "The joined cell has rearranged, moving an atom of Tl in TlBr by 2.9 Å, and another search could end elsewhere.", "The crystals have begun to react or mix, and the values include that. These atoms have lost at least half of their shortest bonds to their own crystal, and are bonded to the other: 1 Tl of TlBr (from Br to O).", "The comparison with measurements had no search of the whole zone, and took every spin–orbit shift from r²SCAN, so it doesn't test how the edges of TlBr are found here."], "why_null": "Values of bare_ionisation_energy_eV, bare_electron_affinity_eV, work_of_separation_J_per_m2 and interface_dipole_eV that aren't known to be sound are left out."}, "run_times": ["structure search with the learned potential PET-MAD and D3 (138 atoms): 417 s on 16 vCPUs (AMD EPYC).", "r²SCAN+rVV10 potentials and edges of a bulk crystal in our DFT code, 2 runs (2 to 12 atoms): 4 to 5 s each on 16 vCPUs (AMD EPYC, Intel Xeon).", "HSE06 band edges of a bulk crystal in our DFT code, 2 runs (2 to 12 atoms): 5 to 8 s each on 16 vCPUs (AMD EPYC).", "r²SCAN+rVV10 relaxation of a slab in our DFT code, 3 runs (42 to 138 atoms): 48 to 190 s each on 16 vCPUs (AMD EPYC, Intel Xeon).", "r²SCAN+rVV10 single point of a slab in our DFT code, 3 runs (42 to 138 atoms): 15 to 114 s each on 16 vCPUs (AMD EPYC).", "HSE06 band edges of SiO₂, at listed points and over the zone, in our DFT code (12 atoms): 13 s on 16 vCPUs (AMD EPYC).", "HSE06 band edges of TlBr, at listed points and over the zone, in our DFT code (2 atoms): 7 s on 16 vCPUs (AMD EPYC).", "HSE06 band edges of TlBr over the zone, without and with spin–orbit coupling, each started from r²SCAN, in our DFT code (2 atoms): 58 s on 16 vCPUs (Intel Xeon)."]}